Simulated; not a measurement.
{"formula": "Ba3Rh2MoO9", "space_group": "P6_3/mmc", "property": "effective masses", "method": {"name": "r²SCAN without spin–orbit coupling or phonons, as the bare bands' conductivity masses, averaged over each edge's carriers at 300 K", "program": "The DFT code and BoltzTraP2 26.3.1"}, "notes": ["A carrier's mass is the harmonic mean over directions.", "The distance to the next band is the least at one k-point, among the states within 0.1 eV of the edge.", "The remaining notes are on the crystal's structure and ground state.", "In our tests on compounds of Rh, Ir, Pd, Pt or Au with oxygen or a halogen, the gap in r²SCAN was typically 30 to 50% narrower than HSE06's, which may itself be too wide."], "caution": "Some of these results are doubtful; see the notes after them.", "values": {"electron_mass_mₑ": 7.8, "electron_masses_by_direction_mₑ": {"in the ab plane": 9.5, "along c": 5.8}, "electron_density_of_states_mass_mₑ": 18, "effective_density_of_conduction_states_at_300_K_per_cm3": 1.9e+21, "conduction_bottom_at": "M", "distance_to_the_next_conduction_band_eV": 0.0, "hole_mass_mₑ": 3.3, "hole_masses_by_direction_mₑ": {"in the ab plane": 4.3, "along c": 2.3}, "hole_density_of_states_mass_mₑ": 6.6, "effective_density_of_valence_states_at_300_K_per_cm3": 4.3e+20, "valence_top_at": "M", "distance_to_the_next_valence_band_eV": 0.0}, "structure": {"cell": {"a": 5.721, "c": 14.302}, "sites": [["Ba", "2b", 0, 0, 0.25], ["Ba", "4f", "1/3", "2/3", 0.0971], ["Rh", "4f", "1/3", "2/3", 0.6561], ["Mo", "2a", 0, 0, 0], ["O", "6h", 0.515, 0.03, 0.25], ["O", "12k", 0.1592, 0.3184, 0.5768]], "relaxed_in": "r²SCAN", "starting_structure": "a guess, made by putting other elements into another crystal's structure, and relaxing or resizing it with learned potentials"}, "ground_state": {"method": "r²SCAN", "program": "dft", "energy_above_hull_meV_per_atom": 0, "magnetic_order": "none"}, "notes_on_the_results": {"notes": ["With spin–orbit coupling the conduction bottom is at K, so the electrons' masses may differ from these."], "on_the_method": {"known_error": "We have no test on bands as narrow as its electrons' and holes', whose masses depend strongly on the functional, and whose real carriers often hop as small polarons."}}, "run_times": {"this_property": ["r²SCAN single point with band energies, 6 runs (30 atoms, 32 k-points): from 12 s (bands at 16 k-points) to 81 s (bands at 320 k-points) on 16 vCPUs (AMD EPYC), summing to 3.8 min.", "BoltzTraP2, band interpolation and Boltzmann transport (30 atoms, 16 bands, 292 irreducible k-points): 17 s on 4 vCPUs (AMD EPYC).", "Together these used 62 vCPU-minutes."]}}